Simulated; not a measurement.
{"material": "R-3m LaCuO₂(01-12) on R-3m NaHoS₂(10-14)", "family": "junctions of semiconductors and insulators", "design": {"substrate": "NaHoS2", "film": "LaCuO2", "fit": 1}, "method": "One abrupt interface between two stoichiometric slabs in vacuum, at 0 K, with the film strained to the substrate. Indices are on the axes of each space group's standard setting. Each crystal was relaxed beforehand in r²SCAN+rVV10 in VASP. The learned potential PET-MAD ranked its faces and endings, and with D3 chose the arrangement, and but for magnetic metals and some other magnets set the film's thinning and inner displacements and each slab's far face, which DFT holds as they are. r²SCAN+rVV10 in our DFT code (PAW, 480 eV, dipole correction) relaxed up to 6 Å on each side of the interface, and the same atoms of each slab alone, for up to three pairs of endings. The values are those of the pair with the highest work of separation less the cost of its two cuts, which is the potential's less what the bare slabs gain in DFT. Band edges are those of the unstrained bulk crystals in HSE06, plus any spin–orbit shift from r²SCAN in VASP, lined up by the atoms' potentials in each slab's middle, and followed to the interface along any field there.", "check_against_measurements": {"summary": "The valence offsets were compared with published measurements on 103 pairs, whatever face was measured, and the conduction offsets on 40, many of them derived from measured gaps. They were 0.91 and 0.93 eV off (root mean square). Half of the valence offsets were within 0.38 eV, but 19 missed by over 1 eV, and the worst by 3.9 eV. Sorted afterwards, those with a face that is said to be made neutral by a partly filled plane, or with a warning of a field, did no better than predicting no change, and those with a gap of over 6 eV were about 1.2 eV off. The work and the dipole are unchecked. About a fifth of the library was added after this comparison: most of its magnets, ordered alloys and semimetals, every crystal of over 24 atoms, and those with Pr, Nd or a noble gas.", "properties": {"valence offset": {"bar": "missed, with a mean error in a change of 0.92 eV, against a bar of 0.35 and 1.76 for predicting no change", "least_change_taken_as_resolved": "0.95 eV"}, "conduction offset": {"bar": "missed, with a mean error in a change of 0.70 eV, against a bar of 0.35 and 1.42 for predicting no change", "least_change_taken_as_resolved": "0.95 eV"}}}, "known_limit": "Where our DFT code holds a lanthanide's 4f shell in the core, it uses pslibrary's PAW files with an added f projector. That projector was set by agreement with VASP, so a repeat in VASP isn't wholly independent. Our DFT code often warns that a k-mesh, which is shifted off Γ, lacks the crystal's symmetry. For 107 bulk crystals with that warning, the HSE06 gaps were within 0.1 eV of VASP's. Its effect on the slabs is untested.", "warnings": ["The 4f electrons of Ho are held in the core, as for a trivalent atom, by pslibrary's PAW files with an added f projector that was set by agreement with VASP.", "Nothing tests how far the two crystals would react in time, or whether this interface could be grown. Other faces, endings or oxygen contents can give very different values."], "substrate": {"formula": "NaHoS2", "space_group": "R-3m", "lattice_lengths_A": [3.932, 3.932, 19.651], "face": "(10-14)", "cells_in_the_ending": 1, "outer_planes_before_relaxing": "NaHoS₂, NaHoS₂ at 2.9 Å", "on_the_relaxed_bare_face": "each element's outermost atom lies at a depth of 0.0 Å for S, 0.1 Å for Na and 0.3 Å for Ho", "hse06_gap_eV": 3.11, "r2scan_rvv10_gap_without_spin_orbit_coupling_eV": 2.61, "spin_orbit_coupling_included": true, "bare_ionisation_energy_eV": 5.76, "bare_electron_affinity_eV": 2.65}, "film": {"formula": "LaCuO2", "space_group": "R-3m", "lattice_lengths_A": [3.832, 3.832, 16.906], "face": "(01-12)", "cells_in_the_ending": 1, "outer_planes_before_relaxing": "O, LaCu at 0.7 Å, O at 1.3 Å", "on_the_relaxed_bare_face": "each element's outermost atom lies at a depth of 0.0 Å for O, 0.5 Å for La and 0.6 Å for Cu", "note": "The lattice lengths are the unstrained crystal's, and the bare levels the strained film's.", "hse06_gap_eV": 3.82, "r2scan_rvv10_gap_without_spin_orbit_coupling_eV": 2.72, "spin_orbit_coupling_included": true, "bare_ionisation_energy_eV": 5.36, "bare_electron_affinity_eV": 1.55}, "fit": "4 cells of LaCuO₂(01-12) on 3 of NaHoS₂(10-14), with [2-1-10] along [20-2-1], in 94.0 Å² and 180 atoms; the film is strained by +4.0% and −2.6% in the plane and −0.1% along its normal", "values": {"valence_offset_eV": -0.42, "conduction_offset_eV": 0.29, "work_of_separation_J_per_m2": 1.02, "shortest_distance_across_A": 2.2, "interface_dipole_eV": -0.82, "alignment": "straddling (type I), with the lower conduction edge in NaHoS₂ and the higher valence edge in NaHoS₂"}, "standard_errors": {}, "definitions": {"valence_offset_eV": "The film's valence edge less the substrate's.", "conduction_offset_eV": "The film's conduction edge less the substrate's.", "work_of_separation_J_per_m2": "The energy to part the interface into two relaxed slabs, with the film still strained.", "shortest_distance_across_A": "The shortest distance between an atom of the substrate and one of the film.", "interface_dipole_eV": "How far joining raises the film's levels against the substrate's, from where a common vacuum level puts them."}, "search": ["the learned potential PET-MAD, with D3's dispersion, relaxed 32 placings, and has a work of separation of 1.02 J/m² for this one", "NaHoS₂ ends, before relaxing and in one cell of its face, in NaHoS₂, NaHoS₂ at 2.9 Å", "LaCuO₂ ends, before relaxing and in one cell of its face, in O, LaCu at 0.7 Å, O at 1.3 Å", "the potential has no spin, and was given Y in place of Ho"], "other_endings": [], "bonding": "shortest distance across 2.20 Å (O–Ho, the film's atom first); contacts within 1.17 times their covalent radii and 0.7 Å of both atoms' shortest: O–Ho 2.1 per nm² at 2.20–2.23 Å, O–Na 2.1 per nm² at 2.45–2.52 Å, La–S 4.3 per nm² at 2.98–3.20 Å, Cu–Na 1.1 per nm² at 3.03 Å, Cu–Ho 1.1 per nm² at 3.47 Å", "structure": {"cell_A": [[0.0, 7.97, 0.0], [-11.797, 0.0, 0.0], [0.0, 0.0, 50.4]], "symbols": "S Na Ho S S Na Ho S S Na Ho S S Na Ho S S Na Ho S S Na Ho S S Na Ho S S Na Ho S S Na Ho S S Na Ho S S Na Ho S S Na Ho S S Na Ho S S Na Ho S S Na Ho S S Na Ho S S Na Ho S S Na Ho S S Na Ho S S Na Ho S S Na Ho S O La Cu O O La Cu O O La Cu O O La Cu O O La Cu O O La Cu O O La Cu O O La Cu O O La Cu O O La Cu O O La Cu O O La Cu O O La Cu O O La Cu O O La Cu O O La Cu O O La Cu O O La Cu O O La Cu O O La Cu O O La Cu O O La Cu O O La Cu O O La Cu O", "substrate_atoms": 84, "positions_from_the_learned_potential_A": [[-5.9, 6.38, 7.31], [-7.86, 4.3, 7.44], [-7.86, 0.18, 7.6], [-5.9, 2.11, 7.52], [-3.93, 0.34, 10.25], [-5.9, 6.21, 10.24], [-5.9, 2.27, 10.25], [-7.87, 4.14, 10.34], [-5.9, 2.31, 13.01], [-7.86, 0.21, 13.09], [-7.86, 4.19, 13.09], [-5.9, 6.08, 13.16], [-3.93, 4.25, 15.81], [-5.9, 2.15, 15.88], [-5.9, 6.13, 15.88], [-7.86, 0.05, 15.96], [-5.9, 6.19, 18.61], [-7.86, 4.09, 18.68], [-7.86, 0.1, 18.68], [-5.9, 1.99, 18.76], [-3.92, 0.17, 21.38], [-5.93, 6.05, 21.47], [-5.92, 2.04, 21.47], [-7.88, 3.94, 21.57], [-5.81, 2.12, 24.17], [-7.7, 0.0, 24.35], [-3.99, 4.1, 24.02], [-5.82, 5.93, 24.33], [-1.96, 6.38, 7.31], [-3.93, 4.3, 7.44], [-3.93, 0.18, 7.6], [-1.97, 2.11, 7.52], [-11.8, 0.34, 10.25], [-1.97, 6.21, 10.24], [-1.97, 2.27, 10.25], [-3.93, 4.14, 10.34], [-1.97, 2.31, 13.01], [-3.93, 0.21, 13.09], [-3.93, 4.19, 13.09], [-1.97, 6.08, 13.16], [-0.0, 4.25, 15.81], [-1.97, 2.15, 15.88], [-1.97, 6.13, 15.88], [-3.93, 0.05, 15.96], [-1.97, 6.19, 18.61], [-3.93, 4.09, 18.68], [-3.93, 0.1, 18.68], [-1.97, 1.99, 18.76], [-11.78, 0.16, 21.47], [-1.92, 6.04, 21.47], [-1.93, 2.04, 21.49], [-3.93, 3.95, 21.42], [-2.08, 2.12, 24.23], [-4.0, 7.97, 24.11], [-0.09, 4.05, 24.58], [-2.05, 5.92, 24.28], [-9.83, 6.38, 7.31], [-11.79, 4.3, 7.44], [-11.8, 0.18, 7.6], [-9.83, 2.11, 7.52], [-7.86, 0.34, 10.25], [-9.83, 6.21, 10.24], [-9.83, 2.27, 10.25], [-0.0, 4.14, 10.34], [-9.83, 2.31, 13.01], [-11.8, 0.21, 13.09], [-11.8, 4.19, 13.09], [-9.83, 6.08, 13.16], [-7.86, 4.25, 15.81], [-9.83, 2.15, 15.88], [-9.83, 6.13, 15.88], [-11.8, 0.05, 15.96], [-9.83, 6.19, 18.61], [-11.8, 4.09, 18.68], [-11.8, 0.1, 18.68], [-9.83, 1.99, 18.76], [-7.88, 0.16, 21.45], [-9.84, 6.03, 21.63], [-9.84, 2.06, 21.58], [-11.79, 3.93, 21.73], [-9.79, 2.13, 24.45], [-0.08, 7.96, 24.55], [-7.74, 4.06, 24.33], [-9.79, 5.86, 24.69], [-3.64, 1.99, 43.09], [-2.52, 3.99, 42.59], [-5.31, 2.0, 42.48], [-7.02, 5.98, 41.95], [-2.56, 3.99, 40.27], [-7.15, 2.0, 39.58], [-4.23, 3.99, 39.58], [-5.88, 3.99, 38.9], [-7.28, 1.99, 37.16], [-5.99, 3.99, 36.5], [-3.05, 2.0, 36.5], [-4.71, 6.0, 35.83], [-6.1, 3.98, 34.08], [-4.81, 2.0, 33.41], [-7.76, 3.99, 33.41], [-3.53, 4.01, 32.75], [-4.9, 2.0, 30.98], [-3.69, 4.0, 30.27], [-6.56, 1.98, 30.31], [-8.23, 6.02, 29.71], [-3.83, 4.0, 27.76], [-8.42, 1.96, 27.33], [-5.55, 3.96, 27.14], [-7.28, 3.95, 26.5], [-9.54, 1.99, 43.09], [-8.41, 3.99, 42.59], [-11.21, 2.0, 42.48], [-1.12, 5.98, 41.95], [-8.46, 3.99, 40.27], [-1.25, 2.0, 39.58], [-10.12, 3.99, 39.58], [-11.78, 3.99, 38.9], [-1.38, 1.99, 37.16], [-0.1, 3.99, 36.5], [-8.95, 2.0, 36.5], [-10.61, 6.0, 35.83], [-0.2, 3.98, 34.08], [-10.71, 2.0, 33.41], [-1.87, 3.99, 33.41], [-9.43, 4.01, 32.75], [-10.84, 2.02, 31.02], [-9.48, 4.0, 30.39], [-0.68, 2.05, 30.28], [-2.35, 5.96, 29.6], [-9.6, 4.03, 28.08], [-2.38, 1.98, 27.25], [-11.3, 4.01, 27.55], [-1.03, 3.98, 26.62], [-3.64, 5.98, 43.09], [-2.52, 0.0, 42.59], [-5.31, 5.98, 42.48], [-7.02, 2.0, 41.95], [-2.56, 0.0, 40.27], [-7.15, 5.98, 39.58], [-4.23, 0.01, 39.58], [-5.88, 0.0, 38.9], [-7.28, 5.97, 37.16], [-5.99, 0.01, 36.5], [-3.05, 5.99, 36.5], [-4.71, 2.02, 35.83], [-6.1, 7.96, 34.08], [-4.81, 5.99, 33.41], [-7.76, 0.01, 33.41], [-3.53, 0.02, 32.75], [-4.89, 6.01, 30.98], [-3.63, 0.02, 30.31], [-6.56, 6.02, 30.34], [-8.24, 1.98, 29.68], [-3.78, 0.02, 27.87], [-8.32, 6.05, 27.34], [-5.51, 0.06, 27.32], [-7.21, 0.06, 26.75], [-9.54, 5.98, 43.09], [-8.41, 0.0, 42.59], [-11.21, 5.98, 42.48], [-1.12, 2.0, 41.95], [-8.46, 0.0, 40.27], [-1.25, 5.98, 39.58], [-10.12, 0.01, 39.58], [-11.78, 0.0, 38.9], [-1.38, 5.97, 37.16], [-0.1, 0.01, 36.5], [-8.95, 5.99, 36.5], [-10.61, 2.02, 35.83], [-0.2, 7.96, 34.08], [-10.71, 5.99, 33.41], [-1.87, 0.01, 33.41], [-9.43, 0.02, 32.75], [-10.84, 5.98, 31.02], [-9.56, 0.01, 30.38], [-0.68, 5.96, 30.28], [-2.35, 2.04, 29.6], [-9.66, 7.96, 28.04], [-2.39, 6.03, 27.23], [-11.37, 0.0, 27.56], [-1.19, 0.03, 26.82]], "relaxed_positions_A": [[-5.9, 6.38, 7.31], [-7.86, 4.3, 7.44], [-7.86, 0.18, 7.6], [-5.9, 2.11, 7.52], [-3.93, 0.34, 10.25], [-5.9, 6.21, 10.24], [-5.9, 2.27, 10.25], [-7.87, 4.14, 10.34], [-5.9, 2.31, 13.01], [-7.86, 0.21, 13.09], [-7.86, 4.19, 13.09], [-5.9, 6.08, 13.16], [-3.93, 4.25, 15.81], [-5.9, 2.15, 15.88], [-5.9, 6.13, 15.88], [-7.86, 0.05, 15.96], [-5.9, 6.19, 18.61], [-7.86, 4.09, 18.68], [-7.86, 0.1, 18.68], [-5.9, 1.99, 18.76], [-3.93, 0.17, 21.36], [-5.93, 6.05, 21.45], [-5.93, 2.03, 21.45], [-7.88, 3.92, 21.56], [-5.81, 2.12, 24.15], [-7.7, -0.0, 24.33], [-4.0, 4.08, 23.98], [-5.83, 5.91, 24.29], [-1.96, 6.38, 7.31], [-3.93, 4.3, 7.44], [-3.93, 0.18, 7.6], [-1.97, 2.11, 7.52], [-11.8, 0.34, 10.25], [-1.97, 6.21, 10.24], [-1.97, 2.27, 10.25], [-3.93, 4.14, 10.34], [-1.97, 2.31, 13.01], [-3.93, 0.21, 13.09], [-3.93, 4.19, 13.09], [-1.97, 6.08, 13.16], [0.0, 4.25, 15.81], [-1.97, 2.15, 15.88], [-1.97, 6.13, 15.88], [-3.93, 0.05, 15.96], [-1.97, 6.19, 18.61], [-3.93, 4.09, 18.68], [-3.93, 0.1, 18.68], [-1.97, 1.99, 18.76], [-11.79, 0.17, 21.44], [-1.93, 6.03, 21.45], [-1.93, 2.03, 21.47], [-3.93, 3.93, 21.42], [-2.1, 2.12, 24.2], [-4.0, 7.95, 24.09], [-0.11, 4.03, 24.55], [-2.06, 5.9, 24.25], [-9.83, 6.38, 7.31], [-11.79, 4.3, 7.44], [-11.8, 0.18, 7.6], [-9.83, 2.11, 7.52], [-7.86, 0.34, 10.25], [-9.83, 6.21, 10.24], [-9.83, 2.27, 10.25], [-0.0, 4.14, 10.34], [-9.83, 2.31, 13.01], [-11.8, 0.21, 13.09], [-11.8, 4.19, 13.09], [-9.83, 6.08, 13.16], [-7.86, 4.25, 15.81], [-9.83, 2.15, 15.88], [-9.83, 6.13, 15.88], [-11.8, 0.05, 15.96], [-9.83, 6.19, 18.61], [-11.8, 4.09, 18.68], [-11.8, 0.1, 18.68], [-9.83, 1.99, 18.76], [-7.89, 0.16, 21.43], [-9.85, 6.02, 21.63], [-9.84, 2.06, 21.57], [-11.8, 3.91, 21.71], [-9.8, 2.13, 24.42], [-0.1, 7.95, 24.53], [-7.75, 4.05, 24.31], [-9.81, 5.83, 24.68], [-3.56, 1.99, 43.1], [-2.44, 3.98, 42.6], [-5.23, 1.99, 42.49], [-6.94, 5.98, 41.95], [-2.49, 3.98, 40.28], [-7.07, 1.99, 39.59], [-4.15, 3.99, 39.59], [-5.8, 3.98, 38.91], [-7.2, 1.98, 37.17], [-5.91, 3.99, 36.51], [-2.97, 1.99, 36.5], [-4.63, 6.0, 35.84], [-6.02, 3.97, 34.09], [-4.73, 2.0, 33.42], [-7.68, 3.99, 33.42], [-3.45, 4.0, 32.76], [-4.88, 1.99, 30.98], [-3.66, 4.0, 30.26], [-6.54, 1.97, 30.32], [-8.19, 6.02, 29.71], [-3.85, 3.99, 27.71], [-8.41, 1.95, 27.3], [-5.55, 3.96, 27.08], [-7.29, 3.94, 26.46], [-9.46, 1.99, 43.1], [-8.34, 3.98, 42.6], [-11.13, 1.99, 42.49], [-1.04, 5.98, 41.95], [-8.38, 3.98, 40.28], [-1.17, 1.99, 39.59], [-10.04, 3.99, 39.59], [-11.7, 3.98, 38.91], [-1.31, 1.98, 37.17], [-0.02, 3.99, 36.51], [-8.87, 1.99, 36.5], [-10.53, 6.0, 35.84], [-0.12, 3.97, 34.09], [-10.63, 2.0, 33.42], [-1.79, 3.99, 33.42], [-9.35, 4.0, 32.76], [-10.83, 2.02, 31.02], [-9.46, 3.99, 30.38], [-0.66, 2.04, 30.27], [-2.32, 5.94, 29.58], [-9.61, 4.01, 28.07], [-2.39, 1.97, 27.22], [-11.28, 3.99, 27.49], [-1.02, 3.98, 26.58], [-3.56, 5.97, 43.1], [-2.44, -0.0, 42.6], [-5.23, 5.98, 42.49], [-6.94, 1.99, 41.95], [-2.49, -0.0, 40.28], [-7.07, 5.98, 39.59], [-4.15, 0.0, 39.59], [-5.8, -0.0, 38.91], [-7.2, 5.97, 37.17], [-5.91, 0.0, 36.51], [-2.97, 5.98, 36.5], [-4.63, 2.01, 35.84], [-6.02, 7.96, 34.09], [-4.73, 5.98, 33.42], [-7.68, 0.0, 33.42], [-3.45, 0.02, 32.76], [-4.86, 6.0, 30.98], [-3.59, 0.01, 30.29], [-6.53, 6.02, 30.35], [-8.2, 1.97, 29.67], [-3.79, 0.01, 27.85], [-8.32, 6.03, 27.32], [-5.51, 0.04, 27.31], [-7.21, 0.05, 26.73], [-9.46, 5.97, 43.1], [-8.34, -0.0, 42.6], [-11.13, 5.98, 42.49], [-1.04, 1.99, 41.95], [-8.38, -0.0, 40.28], [-1.17, 5.98, 39.59], [-10.04, 0.0, 39.59], [-11.7, -0.0, 38.91], [-1.31, 5.97, 37.17], [-0.02, 0.0, 36.51], [-8.87, 5.98, 36.5], [-10.53, 2.01, 35.84], [-0.12, 7.96, 34.09], [-10.63, 5.98, 33.42], [-1.79, 0.0, 33.42], [-9.35, 0.02, 32.76], [-10.83, 5.97, 31.02], [-9.54, 0.0, 30.37], [-0.66, 5.95, 30.27], [-2.32, 2.05, 29.58], [-9.68, 7.95, 28.02], [-2.4, 6.02, 27.21], [-11.38, -0.0, 27.51], [-1.19, 0.02, 26.79]], "largest_force_eV_per_A": 0.012}, "run_times": ["structure search with the learned potential PET-MAD and D3 (180 atoms): 253 s on 16 vCPUs (AMD EPYC).", "r²SCAN+rVV10 potentials and edges of a bulk crystal in our DFT code, 2 runs (4 atoms): 4 to 9 s each on 16 vCPUs (AMD EPYC, Intel Xeon).", "HSE06 band edges of a bulk crystal in our DFT code (4 atoms): 23 s on 16 vCPUs (Intel Xeon).", "HSE06 band edges of a bulk crystal in our DFT code (4 atoms): 7 s on 16 vCPUs (AMD EPYC).", "r²SCAN+rVV10 relaxation of a slab in our DFT code, 3 runs (84 to 180 atoms): 60 to 823 s each on 16 vCPUs (Intel Xeon).", "r²SCAN+rVV10 single point of a slab in our DFT code, 3 runs (84 to 180 atoms): 55 to 380 s each on 16 vCPUs (Intel Xeon)."]}